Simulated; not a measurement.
{"formula": "Y2AuGe3", "space_group": "Fmmm", "property": "plasma frequency and Fermi velocity", "method": {"name": "r²SCAN", "program": "The DFT code and BoltzTraP2 26.3.1", "known_error": "In our tests on 28 metals, its plasma frequencies missed the measured ones by 13% in the median and were mostly too high, most of all in the magnets Fe and FeSn, at 1.7 and 2.6 times the measured."}, "notes": ["BoltzTraP2 interpolated the bands from 980 irreducible k-points. The sums over the Fermi surface are at 300 K, without spin–orbit coupling. The plasma frequency is Drude's, unscreened. All electrons are taken to have one mean free path λ, which isn't calculated. Correlations that make electrons heavier are left out."], "values": {"plasma_frequency_eV": 3.09, "rms_fermi_velocity_1e5_m_per_s": 5.01, "resistivity_times_mean_free_path_1e-16_ohm_m2": 28.3, "lowest_plasma_frequency_eV": 2.55, "highest_plasma_frequency_eV": 3.34, "resistivity_times_mean_free_path_along_best_axis_1e-16_ohm_m2": 24.7, "resistivity_times_mean_free_path_along_worst_axis_1e-16_ohm_m2": 35.9}, "structure": {"cell": {"a": 8.178, "b": 8.43, "c": 14.698}, "sites": [["Y", "8f", 0.25, 0.25, 0.25], ["Y", "8g", 0.2444, 0, 0], ["Au", "8i", 0, 0, 0.3325], ["Ge", "8i", 0, 0, 0.1651], ["Ge", "16m", 0, 0.2496, 0.4175]], "relaxed_in": "r²SCAN", "starting_structure": "a guess, made by putting other elements into a known structure and scaling its cell"}, "ground_state": {"method": "r²SCAN", "program": "dft", "energy_above_hull_meV_per_atom": 67, "magnetic_order": "none"}, "notes_on_the_results": {"notes": ["The plasma frequency is 3.34 eV along c, 3.32 along b and 2.55 along a, with a root mean square of 3.09. On their own k-mesh, these sums have 0.31 states per eV and atom at the Fermi level.", "The resistivity times λ is 24.7 × 10⁻¹⁶ Ω m² along b, 26.6 along c and 35.9 along a, with a harmonic mean of 28.3."]}, "run_times": {"this_property": ["r²SCAN single point with band energies, 7 runs (12 atoms, 192 k-points): from 9 s (bands at 62 k-points) to 40 s (bands at 980 k-points) on 16 vCPUs (AMD EPYC), summing to 2.9 min.", "BoltzTraP2, band interpolation and Boltzmann transport, 4 runs (12 atoms, 6 bands): from 4 s (62 irreducible k-points) to 7 s (980 irreducible k-points) on 4 vCPUs (AMD EPYC), summing to 21 s.", "Together these used 48 vCPU-minutes."]}}